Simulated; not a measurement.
{"property": "ideal tensile strength", "host": "ZnO", "host_structure": "wurtzite", "load": "tension along [2 -1 -1 0]", "series": ["Ideal strengths of wurtzite ZnO", "The ideal strength of wurtzite crystals in tension along [2 -1 -1 0]"], "definition": "The crystal is stretched along [2 -1 -1 0], which is z, with its atoms and the other five stresses relaxed. The x axis is along [0 0 0 1]. The ideal strength is the first peak of the true stress against the engineering strain, along a path that keeps the cell's periodicity and the symmetry that the load leaves. It is an upper bound for a crystal with no defects, and real ones usually fail far below it.", "method": "r²SCAN, PBEsol and RPBE each relaxed the crystal and followed its own path, in VASP 6.6.1 (a patched build), in a cell of 4 atoms with 3,000 k-points and Gaussian smearing of 0.1 eV. All values are from plane waves to 600 eV and the PAW datasets Zn_GW and O_GW_new. Stresses were corrected for the basis's Pulay stress. An optimiser of ours relaxed whatever the load's symmetry leaves free, until what was left should change the stress by about 1% or 0.02 GPa, though a point, even the peak, can be some 6% high where the crystal is about to give way. The highest point was then nudged, within that symmetry, and relaxed again more tightly. A fall of under 2% or 0.03 GPa isn't counted as a peak. The peak is the highest calculated point, so its strain can be off by half a step, and its stress can be about 2% low. HSE06 is a single point at r²SCAN's peak, on 144 k-points. Its stress is the slope of its energy along that path, with r²SCAN's change to the finer mesh added, so it only estimates its own peak. The runs had no spin. r²SCAN's path was tested near its highest stress, and further back if it was unstable there. The test took the phonons by finite displacements (Phonopy), at the 8 wavevectors of a supercell of 32 atoms with 64 k-points, and long waves in every direction from the elastic constants under that stress. It misses instabilities at other wavevectors, and any that has healed by that strain. Wavevectors are in the conventional cell's reciprocal vectors. Gaps are those on the k-mesh. There is no spin–orbit coupling, zero-point motion or temperature.", "known_errors": "On the cases calculated so far, the main method missed its check against published measurements, most of them taken from abstracts or at second hand: the limit in tension should be at least the strength of the best whiskers, nanowires and sheets, and was 2.4 times that at the median of 31 axes. But it was over 10% below in 5, mostly fcc metals along [1 1 0], whose measurements are themselves doubtful. Over all, the order was right in 84% of the pairs whose measurements differ by over 30%. In a sample of cases, a finer k-mesh with less smearing moved most peaks by under 1%, but several metals' by up to 7%. Where a curve pauses, the mesh can also decide whether that pause counts as the first peak, and so change the value severalfold. Single points in a second code, our DFT code, on the same structures gave most peak stresses within 2%, and all over 1 GPa within 6%. Where PBEsol's peak was estimated in the same way as HSE06's, as a test, it missed that functional's own by 1% at the median, but by over 10% in a few cases.", "peak_stress_GPa": {"r2SCAN": 15.9, "PBEsol": 16.1, "RPBE": 17.0, "HSE06": 18.1}, "agreement": "The methods span 2.2 GPa, or 13% of their mean size.", "strain_at_the_peak_percent": {"r2SCAN": 17.5, "PBEsol": 17.5, "RPBE": 21.2}, "how_the_path_ends": {"r2SCAN, PBEsol and RPBE": "The stress passes through a smooth peak."}, "earlier_instability": "In r²SCAN no tested phonon or long wave is clearly unstable at a strain of 17.5%, where the stress is 100% of its highest.", "peak_stress_over_modulus_under_this_load_r2SCAN": 0.133, "unstrained_crystal": {"space_group": "P6_3mc (186)", "conventional_cell_to_which_the_indices_refer": {"r2SCAN": {"a_ang": 3.24, "c_ang": 5.217, "gamma": 120.0}, "PBEsol": {"a_ang": 3.231, "c_ang": 5.217, "gamma": 120.0}, "RPBE": {"a_ang": 3.32, "c_ang": 5.356, "gamma": 120.0}}, "modulus_under_this_load_from_the_elastic_constants_r2SCAN_GPa": 120, "the_same_from_a_parabola_through_the_path's_first_three_points_r2SCAN_GPa": 125, "structure_r2SCAN": {"cell_ang": [[0.0, 0.0, 3.24], [0.0, -2.806, -1.62], [5.217, 0.0, 0.0]], "atoms_ang": ["Zn -0.008 -1.871 0.000", "Zn 2.601 -0.935 1.620", "O 1.974 -1.871 0.000", "O 4.583 -0.935 1.620"]}}, "path_r2SCAN": {"columns": ["strain_percent", "stress_GPa", "energy_meV_per_atom", "volume_change_percent", "strain_along_x_percent", "strain_along_y_percent", "the_Zn–O_bond_that_stretches_most_ang", "gap_eV"], "rows": ["0.0 | -0.01 | 0.0 | 0.0 | 0.0 | 0.0 | 1.973 | 1.23", "1.0 | 1.21 | 0.5 | 0.3 | -0.3 | -0.5 | 1.975 | 1.22", "2.5 | 2.93 | 2.8 | 0.6 | -0.7 | -1.2 | 1.978 | 1.2", "5.0 | 5.71 | 10.6 | 0.9 | -1.4 | -2.5 | 1.985 | 1.17", "7.5 | 8.42 | 23.1 | 1.1 | -2.3 | -3.8 | 1.993 | 1.16", "10.0 | 10.9 | 39.8 | 1.0 | -3.3 | -5.1 | 2.001 | 1.15", "12.5 | 13.2 | 60.1 | 0.6 | -4.3 | -6.6 | 2.013 | 1.16", "15.0 | 14.9 | 83.2 | -0.1 | -5.5 | -8.1 | 2.025 | 1.18", "17.5 | 15.9 | 107.6 | -1.4 | -6.8 | -9.9 | 2.034 | 1.23", "18.8 | 15.7 | 119.8 | -2.5 | -7.7 | -11.0 | 2.037 | 1.28", "20.0 | 14.7 | 131.2 | -4.1 | -9.0 | -12.2 | 2.036 | 1.37"]}, "tests_of_stability_r2SCAN": {"columns": ["strain_percent", "lowest_phonon", "stiffness_of_the_softest_long_wave_GPa"], "rows": ["17.5 | 1.91 THz at q = (0.5, 0, 0) | 5.9"]}, "path_PBEsol_strain_percent_and_stress_GPa": "0.0 0.0; 1.0 1.11; 2.5 2.85; 5.0 5.62; 7.5 8.33; 10.0 11.0; 12.5 13.3; 15.0 15.2; 17.5 16.1; 20.0 15.6", "path_RPBE_strain_percent_and_stress_GPa": "0.0 -0.01; 1.0 1.13; 2.5 2.86; 5.0 5.57; 7.5 8.17; 10.0 10.6; 12.5 12.7; 15.0 14.5; 17.5 16.0; 20.0 16.8; 21.2 17.0; 22.5 17.0", "at_the_highest_stress_r2SCAN": {"space_group": "Cmc2_1 (36)", "stresses_xx_yy_zz_yz_xz_xy_GPa_tension_positive": [-0.01, -0.02, 15.9, 0.0, 0.0, 0.0], "bonds_in_the_cell_with_their_lengths_unstrained_and_here_ang": ["4 Zn–O: 1.97 to 2.03", "2 Zn–O: 1.97 to 2.00", "2 Zn–O: 1.98 to 2.00"], "structure": {"cell_ang": [[0.0, 0.0, 3.807], [0.0, -2.528, -1.903], [4.86, 0.0, 0.0]], "atoms_ang": ["Zn -0.083 -1.601 0.000", "Zn 2.347 -0.928 1.903", "O 1.915 -1.500 0.000", "O 4.345 -1.028 1.903"]}}, "gaps_there_on_HSE06's_mesh_eV": {"HSE06": 2.38, "r2SCAN": 1.23}, "run_times": ["r²SCAN relaxation of the crystal, in VASP (4 atoms): 609 s on 16 vCPUs (AMD EPYC).", "r²SCAN relaxations along the path, in VASP, 2 runs (4 atoms): 770 to 1,321 s each on 16 vCPUs (AMD EPYC).", "HSE06 single point at the peak, in VASP (4 atoms): 1,047 s on 32 vCPUs (AMD EPYC).", "r²SCAN single point at the peak, in VASP (4 atoms): 30 s on 16 vCPUs (AMD EPYC).", "r²SCAN phonons and stiffness of the unstrained crystal, in VASP (32 atoms): 4,024 s on 32 vCPUs (AMD EPYC).", "r²SCAN phonons and stiffness of the strained crystal, in VASP (32 atoms): 5,197 s on 32 vCPUs (AMD EPYC).", "PBEsol relaxation of the crystal, in VASP (4 atoms): 155 s on 16 vCPUs (AMD EPYC).", "PBEsol relaxations along the path, in VASP (4 atoms): 819 s on 16 vCPUs (AMD EPYC).", "RPBE relaxation of the crystal, in VASP (4 atoms): 67 s on 16 vCPUs (Intel Xeon).", "RPBE relaxations along the path, in VASP (4 atoms): 1,380 s on 16 vCPUs (AMD EPYC)."]}